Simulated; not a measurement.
{"property": "nucleation of a metal on a surface: a small cluster, flat against heaped", "metal": "Ag", "atoms": 3, "substrate": "bare GaN(10-10)", "series": ["Ag clusters on bare GaN(10-10), by the number of atoms", "Clusters of 3 atoms on bare GaN(10-10), by the metal", "Clusters of 3 Ag atoms, by the substrate"], "slab": "The slab was cut from the bulk crystal, with 4 bilayers and a bare, relaxed back. The lowest 2 are held. Its cell has 96 atoms.", "method": "Plane-wave PAW DFT, with a dipole correction, a 2×2 k-mesh and 0.03 eV of Gaussian smearing, from which the energies are extrapolated to none. r²SCAN+rVV10 (cutoff 510 eV) chose the structures. PBEsol (510 eV) and rev-vdW-DF2 (510 eV) relaxed those again wherever they give a value, with no wider search. All are on r²SCAN+rVV10's lattice. In the DFT code each final energy had a search for lower electronic states with collinear spins, which doesn't try every magnetic order. There is no spin–orbit, zero-point or thermal term, and no vibrations were calculated. The free atom is in each method's lowest state, which needn't be the real atom's.", "search": "The learned potentials PET-MAD-S v1.6.0 and PET-OMat-S v1.0.0 (with D3) and a third one relaxed 370 random, grown and altered starts, and any that split or came within 4.3 Å of its periodic image was dropped. r²SCAN+rVV10 at 450 eV on a 1×1 k-mesh shifted off Γ began to relax 17 of their low structures, and went on with 5, of which 3 had the full settings. A potential also chose some of the relaxations' steps, but every structure here ends on DFT's own forces (at most 0.06 eV/Å, or 0.08 in the other relaxed methods).", "definitions": "A cluster is heaped if an atom sits on top of others, or stands over 1.2 Å above one and clearly further from the slab, so an upright one counts. Any other is called flat, and can be tilted, puckered or even three-dimensional. Either may be a saddle. One under which a bond of the slab has parted counts apart, as reacted. Reactions, alloying and defects weren't searched for. But for their difference, the energies are of the lower of flat and heaped, and a positive binding is a gain.", "known_errors": "This method missed our own marks against measurements. In r²SCAN+rVV10, dimers' binding on metals had a median error of 47% (0.09 eV; always guessing the measured median gives 34%), too strong in 6 of 14, with the right sign in 10 of 11 changes over 0.1 eV. Lone atoms' binding, nearly all on metals, had a median error of 26% (0.53 eV; always guessing the measured median gives 15%), too strong in 21 of 26, with the right sign in 48 of 62 changes over 0.1 eV. Whether the flat cluster of six is the lower gave the observed wetting in 50 of 59 pairs, and wrongly said 'wets' in 9 and 'does not wet' in 0, while guessing that metals alone are wetted gets 50. No nitride, silica or passivated face was among these. A search of twice the effort from another seed, on 25 random pairs of this sort, ended over 0.1 eV lower for 8 of 129 structures and as much higher for 1 (by at most 1.2 eV, or 11% of that one's binding against free atoms). It found 6 forms that the first hadn't, and missed 3. With a denser mesh (and a metal one layer thicker) or a wider sheet, the binding per atom of 12 clusters of four against free atoms moved by at most 0.09 eV (2%). Heaped less flat moved by at most 0.11 eV (10% of its mean size), but for one case whose new search missed the lowest heap, by 2.0 eV.", "energies_eV": {"heaped less flat, for the whole cluster (positive if flat is lower)": {"r²SCAN+rVV10": 0.83, "PBEsol": 0.61, "rev-vdW-DF2": 0.53}, "binding per atom, against lone adatoms": {"r²SCAN+rVV10": 0.57, "PBEsol": 0.64, "rev-vdW-DF2": 0.53}, "binding of the last atom, against a lone adatom": {"r²SCAN+rVV10": 0.7, "PBEsol": 0.74, "rev-vdW-DF2": 0.58}, "energy per atom over the bulk metal": {"r²SCAN+rVV10": 0.9, "PBEsol": 0.9, "rev-vdW-DF2": 0.78}, "binding per atom, against free atoms": {"r²SCAN+rVV10": 2.27, "PBEsol": 2.19, "rev-vdW-DF2": 1.99}}, "agreement_on_the_sign": {"heaped less flat, for the whole cluster (positive if flat is lower)": "all 3 methods agree", "binding per atom, against lone adatoms": "all 3 methods agree"}, "structures_in_r²SCAN+rVV10": {"surface_cell_ang": [[10.85, 0.0], [-4.94, 9.09]], "flat": {"shape": "planar", "raised_atoms": 0, "distances_between_neighbours_ang": [2.68, 2.68, 2.85], "each_atom's_nearest_in_the_slab_ang": ["N 2.27", "N 2.27", "Ga 2.72, Ga 2.72, N 3.11, N 3.11"], "heights_over_the_clean_slab's_highest_atom_but_H_ang": [1.79, 1.79, 2.2], "largest_move_of_a_slab_atom_but_H_ang": 0.26, "bader_charge_e": 0.3, "atoms'_Hirshfeld_moments_muB": [0.2, 0.2, 0.1], "moment_of_the_cell_muB": 1.0, "highest_filled_and_lowest_empty_level_on_the_mesh_from_the_vacuum_eV": [-3.92, -3.46], "binding_within_the_cluster_lifted_off_and_frozen_eV": 2.85, "binding_of_that_frozen_cluster_to_the_slab_eV": 3.97, "distance_to_its_periodic_image_ang": 8.2, "atoms_from_its_middle_ang": ["Ag -0.90 -1.34 -0.14", "Ag 1.61 0.02 -0.14", "Ag -0.71 1.31 0.27"], "nearest_slab_atoms_ang": ["N -0.37 -2.64 -1.91", "N 2.42 -1.13 -1.91", "Ga 0.82 1.78 -1.93", "Ga -1.94 0.28 -1.93", "N -2.83 1.91 -1.92", "N -0.06 3.42 -1.92", "Ga 0.71 -1.30 -2.80", "Ga -2.10 -2.85 -2.75", "Ga 3.53 0.21 -2.75", "N -0.21 0.39 -2.87"]}, "heaped": {"shape": "planar", "raised_atoms": 1, "distances_between_neighbours_ang": [2.62, 2.68, 2.82], "each_atom's_nearest_in_the_slab_ang": ["N 2.31, Ga 2.50", "Ga 4.39", "N 2.26"], "heights_over_the_clean_slab's_highest_atom_but_H_ang": [2.17, 4.23, 1.82], "largest_move_of_a_slab_atom_but_H_ang": 0.2, "bader_charge_e": 0.29, "atoms'_Hirshfeld_moments_muB": [0.1, 0.2, 0.1], "moment_of_the_cell_muB": 0.5, "work_function_eV": 3.49, "binding_within_the_cluster_lifted_off_and_frozen_eV": 2.87, "binding_of_that_frozen_cluster_to_the_slab_eV": 3.13, "distance_to_its_periodic_image_ang": 7.6, "atoms_from_its_middle_ang": ["Ag -0.72 1.29 -0.57", "Ag 0.11 -0.11 1.49", "Ag 0.61 -1.18 -0.92"], "nearest_slab_atoms_ang": ["N 1.27 -2.43 -2.69", "N -1.17 2.06 -2.70", "Ga -0.26 0.38 -2.85", "Ga 2.41 -1.14 -3.59", "Ga -0.44 -2.68 -3.58", "N 1.47 0.55 -3.69", "N -1.34 -0.98 -3.68"]}}, "lone_adatom": {"binding_against_the_free_atom_eV": {"r²SCAN+rVV10": 1.7, "PBEsol": 1.55, "rev-vdW-DF2": 1.46}, "in_r²SCAN+rVV10": {"each_atom's_nearest_in_the_slab_ang": ["N 2.23"], "heights_over_the_clean_slab's_highest_atom_but_H_ang": [1.74], "largest_move_of_a_slab_atom_but_H_ang": 0.29, "bader_charge_e": 0.14, "atoms'_Hirshfeld_moments_muB": [0.4], "moment_of_the_cell_muB": 1.0, "highest_filled_and_lowest_empty_level_on_the_mesh_from_the_vacuum_eV": [-4.68, -3.99]}}, "free_atom's_unpaired_electrons": {"r²SCAN+rVV10": 1.0, "PBEsol": 1.0, "rev-vdW-DF2": 1.0, "HSE06+D3(BJ)": 1.0}, "bulk_metal_cohesive_energy_eV": {"r²SCAN+rVV10": 3.17, "PBEsol": 3.09, "rev-vdW-DF2": 2.77}, "clean_slab_in_r²SCAN+rVV10": {"band_edges_from_the_vacuum_on_a_2x2_mesh_through_Gamma_eV": [-5.87, -3.91]}, "other_runs": "Those of the lone adatom, the clean slab and the other references are in this pair's record of two atoms, and each smaller cluster's in its own.", "run_times": ["relaxations with a learned potential, and not DFT, 4 runs (99 atoms): 1 to 18 s each on one shared H100.", "search for a cluster's structures on the learned potential PET-MAD-S v1.6.0 (99 atoms): 368 s on 8 vCPUs (AMD EPYC).", "search for a cluster's structures on the learned potential PET-OMat-S v1.0.0 (99 atoms): 434 s on 8 vCPUs (AMD EPYC).", "r²SCAN+rVV10 points of a first look at a cluster, in the DFT code, 7 runs (99 atoms): 67 to 136 s each on 8 vCPUs (AMD EPYC, Intel Xeon).", "r²SCAN+rVV10 points of a first look at a cluster (first steps chosen on PET-MAD-S v1.6.0, corrected to them), in the DFT code, 6 runs (99 atoms): 87 to 411 s each on 8 vCPUs (AMD EPYC, Intel Xeon).", "r²SCAN+rVV10 points of a first look at a cluster (first steps chosen on PET-OMat-S v1.0.0, corrected to them), in the DFT code, 4 runs (99 atoms): 109 to 339 s each on 8 vCPUs (AMD EPYC, Intel Xeon).", "r²SCAN+rVV10 points that relax a cluster (first steps chosen on PET-OMat-S v1.0.0, corrected to them), in the DFT code, 2 runs (99 atoms): 44 to 87 s each on 8 vCPUs (AMD EPYC).", "r²SCAN+rVV10 points that relax a cluster (first steps chosen on PET-MAD-S v1.6.0, corrected to them), in the DFT code (99 atoms): 496 s on 8 vCPUs (AMD EPYC 9755).", "r²SCAN+rVV10 points that relax a cluster, in the DFT code (99 atoms): 2,021 s on 8 vCPUs (Intel Xeon).", "r²SCAN+rVV10 points that relax a cluster, with the search for lower states (first steps chosen on PET-OMat-S v1.0.0, corrected to them), in the DFT code, 2 runs (99 atoms): 413 to 780 s each on 16 vCPUs (AMD EPYC, Intel Xeon).", "r²SCAN+rVV10 points that relax a cluster, with the search for lower states, in the DFT code (99 atoms): 740 s on 16 vCPUs (AMD EPYC).", "PBEsol points that relax a cluster, with the search for lower states, in the DFT code (99 atoms): 291 s on 16 vCPUs (Intel Xeon).", "rev-vdW-DF2 points that relax a cluster, with the search for lower states, in the DFT code (99 atoms): 375 s on 16 vCPUs (Intel Xeon).", "r²SCAN+rVV10 single points of a cluster lifted off its slab, with the search for lower states, in the DFT code, 2 runs (3 atoms): 82 to 95 s each on 8 vCPUs (AMD EPYC 9755).", "PBEsol points that relax a cluster, with the search for lower states (first steps chosen on PET-OMat-S v1.0.0, corrected to them), in the DFT code (99 atoms): 162 s on 16 vCPUs (AMD EPYC).", "rev-vdW-DF2 points that relax a cluster, with the search for lower states (first steps chosen on PET-OMat-S v1.0.0, corrected to them), in the DFT code (99 atoms): 345 s on 16 vCPUs (Intel Xeon)."]}